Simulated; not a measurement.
{"formula": "LaCuAl5", "space_group": "P4/mmm", "property": "orbital make-up of the electronic states", "method": {"name": "r²SCAN, with Löwdin's projections of the states", "program": "our DFT code", "known_error": "In our tests on 61 crystals, our DFT code and VASP agreed within 0.05 eV on a centre and 1 point on a share nine times in ten, but another choice of orbitals often changes a share by 10 to 60% of itself, and typically moves a centre by 0.1 eV, or by 0.3 for an early metal's d and 0.7 for a metal's p."}, "notes": ["Our DFT code projects the states on free atoms' orbitals, made orthogonal by Löwdin's method, and our own script averages over energy, so counts and shares are approximate.", "A shell's centre is the mean energy of the middle 80% of its filled states, over all its element's atoms, and its marks are the means around their 10% and 90% points. Its count includes its share of the bonds, so a formally empty shell has one too.", "Energies are from the Fermi level, and states are counted down to −12 eV, or −17 for La 5d and Al 3p. A shell may have gaps between its marks, so its centre is a mean and needn't be a level. Weight in a distant band can pull a mark far out, and the centre too.", "Densities of states are of both spins, and are converged to about 5%, except beside narrow peaks and in dips. Those at the Fermi level are averaged over about 0.1 eV, so beside a steep edge they take in its tail.", "The rest of the states lies in shells that aren't named, such as most elements' outer s, or in no orbital, as between the atoms. Most metals' empty p shells aren't projected on, so their neighbours' counts and shares take in part of that weight.", "The d shell of La is wide enough to take in part of the neighbours' states, so its weight in the filled states and at the Fermi level can be too high.", "The f shell of La is empty in the free atom, so its count is mixed in from other states, and its weight in the filled states and at the Fermi level depends much on the projection."], "values": {"filled_shells": {"La 5d": {"electrons_per_atom": 3.0, "centre_eV": -2.69, "lower_mark_eV": -5.9, "upper_mark_eV": -0.7}, "La 4f": {"electrons_per_atom": 0.2, "centre_eV": -1.32, "lower_mark_eV": -4.0, "upper_mark_eV": -0.1}, "Cu 3d": {"electrons_per_atom": 9.7, "centre_eV": -4.36, "lower_mark_eV": -5.1, "upper_mark_eV": -3.5}, "Al 3p": {"electrons_per_atom": 2.0, "centre_eV": -3.4, "lower_mark_eV": -8.3, "upper_mark_eV": -0.8}}, "states_at_the_fermi_level_per_eV_per_atom": 0.32, "mean_states_per_eV_per_atom_in_ranges_from_the_fermi_level": {"−1.5 to 0 eV": 0.33, "−0.3 to 0 eV": 0.39, "0 to 0.3 eV": 0.32, "0 to 1.5 eV": 0.42}, "shares_at_the_fermi_level_percent": {"Al 3p": 51, "La 5d": 17, "Cu 3d": 5, "La 4f": 5, "the rest": 22}, "states_at_the_fermi_level_per_eV_per_atom_of_its_element": {"La 5d": 0.38, "La 4f": 0.11, "Cu 3d": 0.12, "Al 3p": 0.23}}, "structure": {"cell": {"a": 4.368, "c": 7.023}, "sites": [["La", "1a", 0, 0, 0], ["Cu", "1b", 0, 0, 0.5], ["Al", "1c", 0.5, 0.5, 0], ["Al", "4i", 0, 0.5, 0.3088]], "relaxed_in": "r²SCAN", "starting_structure": "a guess, made by putting other elements into a known structure and scaling its cell"}, "ground_state": {"method": "r²SCAN", "program": "our DFT code", "energy_above_hull_meV_per_atom": 159, "magnetic_order": "none"}, "notes_on_the_results": {"notes": ["Within 1.5 eV of the Fermi level the density of states, per eV and atom and averaged over about 0.1 eV, is highest (0.55) at the lower end of that range. Within 1.5 eV of the Fermi level it is lowest (0.26) at −0.55 eV."]}, "run_times": {"this_property": ["Our DFT code, r²SCAN single point with density of states (7 atoms, 320 k-points, 2,250-point k-mesh for the density of states): 22 s on 4 vCPUs (AMD EPYC)."]}}